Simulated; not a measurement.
{"formula": "HfV4S8", "space_group": "P6_3/mmc", "property": "a calculation that gave no result", "of": {"calculation": "a search for hops corrected by DFT", "settings": {"ion": "S", "by": "interstitial", "charge": 0, "directions": 1}}, "method": {"name": "a search for hops corrected by DFT, for the crystal as relaxed in r²SCAN", "program": "UPET 0.3.1, and the DFT code"}, "notes": ["The remaining notes are on the crystal's structure and ground state.", "A non-collinear magnetic order, of which none was calculated, may be lower.", "r²SCAN can choose the wrong magnetic order, or give one to a crystal that really has none."], "caution": "The crystal's structure or ground state is in some doubt; see the notes after the results.", "structure": {"cell": {"a": 6.519, "c": 12.458}, "sites": [["Hf", "2a", 0, 0, 0], ["V", "2b", 0, 0, 0.25], ["V", "6h", 0.4916, 0.9832, 0.25], ["S", "4f", "1/3", "2/3", 0.1297], ["S", "12k", 0.1683, 0.3366, 0.6328]], "relaxed_in": "r²SCAN", "starting_structure": "a guess, made by putting other elements into a known structure and scaling its cell"}, "ground_state": {"method": "r²SCAN", "program": "dft", "energy_above_hull_meV_per_atom": 113, "magnetic_order": "antiferromagnetic"}, "notes_on_the_results": {"notes": ["No barrier is given for interstitial S in a neutral cell, since one candidate hop's saddle wasn't reached or wasn't sought, and the learned potential's rough energy halfway along it, 0.35 eV in this supercell, leaves open that this hop gives a lower path, once 0.05 eV is allowed for that energy's error. The search ran in the learned potential PET-OMat, in a supercell of 104 atoms that repeats every 12.5 Å, with the crystal's lattice held. The supercell is neutral, but its interstitial may pass charge to the crystal's bands, and a real one may be charged. As the potential relaxes it, without DFT, the interstitial can rest in several forms. Form A is at (0.26, 0.51, 0.01), with 1 Hf at 2.50 Å and 2 S at 2.07 to 2.36 Å. Form B, which is 0.65 eV higher, is a pair of S atoms 2.04 Å apart that share one S1 site. Form C, which is 0.75 eV higher, is a pair of S atoms 2.03 Å apart that share one S2 site. Energies are counted from the interstitial's lowest form, and the potential's values, with the same correction for the cell's size, are in brackets. Those values, all of the potential's other figures below and the lengths of the hops come from structures that the potential relaxed and DFT didn't. The interstitial's hops calculated in r²SCAN are one from form A to form A, of 2.89 Å along ⟨1 −1 0⟩, with its saddle at 0.39 eV (0.43); one from form A to form A, of 1.53 Å along a, at 0.64 eV (0.57); one from form A to form A, of 3.26 Å, at 0.65 eV (0.57). The potential's own energies, on structures that it relaxed and DFT didn't, give 0.57 eV. Taken as they stand, DFT's give a path in the ab plane at 0.64 eV, which includes 0.00 eV for the cell's size, from structures that the potential relaxed and DFT didn't. That figure is at best an upper limit, and doesn't count as a value. For such a defect a potential can be much farther from DFT than for a simple ion in a salt. In the supercell the potential has 0.57 eV for the saddle that limits its own easiest path, and on the same structures, with no atom moved, a second potential, MACE-MPA-0, has 0.40 eV.", "The remaining notes are on the crystal's structure and ground state.", "In its magnetic order, a distortion shifts atoms by up to 0.01 Å, which is averaged out in the structure that is given.", "Without a U, the gap in r²SCAN of a compound with moments on an open d shell can be several times too narrow."]}, "run_times": {"this_calculation": ["The learned potential PET-OMat, relaxations and nudged elastic bands for an interstitial's hops, then single points of the smaller cell in MACE-MPA-0 (105 atoms, at least 22 paths, minima and saddles relaxed again with 313 atoms): 4.0 h on 16 vCPUs (AMD EPYC).", "The learned potential PET-OMat, finite-difference Hessian to precondition DFT's steps, 4 runs (105 atoms): 59 to 71 s each on 4 vCPUs (Intel Xeon), summing to 4.3 min.", "r²SCAN single point, 8 runs (105 atoms, 2×2×2 k-mesh, spin-polarised): 93 s to 3.0 min each on 16 vCPUs, summing to 16 min.", "Together these used 69 vCPU-hours."]}}